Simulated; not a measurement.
{"property": "segregation of a dopant, solute or vacancy to a planar fault", "host": "SiC", "host_structure": "4H", "fault": "double Shockley stacking fault (6,2) on (0 0 0 1)", "guest": "In on a site of Si, at a charge of −1", "series": ["Guests on sites of Si at the double Shockley stacking fault (6,2) on (0 0 0 1) in 4H-SiC"], "definition": "A segregation energy is that of the cell with the guest at a site, less that with it at the reference, 13.5 Å from the fault's middle. A negative one means that the fault binds the guest. The fault's numbers are Zhdanov's, counted towards the Si face. The cell has a uniform background of opposite charge, and no free carriers. The record is for this charge alone, which needn't be the stable one. The fault is polar: in r²SCAN an electron's potential energy steps by −0.258 eV across it, as the height rises towards the cation face. So a negative guest lies 0.258 eV higher anywhere below the fault, until free carriers screen the step. Its energies are shifted to count from the crystal on the other side, with the repeated cell's own field taken out. Every method takes r²SCAN's step, so they agree more than they otherwise would. The perfect crystal has two unlike sites, and the reference is the lower, which is hexagonal. Far from the fault the cubic one lies 0.035 eV higher in r²SCAN, and that much of such a site's energy isn't the fault's doing.", "method": "r²SCAN in VASP 6.6.1, with plane waves and PAW, in a fixed periodic cell of 288 sites, in which the faults lie 30 Å apart and the guest 10.7 Å from its images. The learned potential PET-MAD, which knows no charge, relaxed 24 starts, with the guest or its neighbours pushed off each site. r²SCAN relaxed every atom, from each ideal site, shaken and without symmetry. It took the PAW files C, Si and In_d, and our own optimiser moved the atoms. Any Bader charges are critic2's, on VASP's grid, and any moments are within the PAW spheres. The plane waves had a cutoff of 500 eV, with Gaussian smearing of 0.01 eV, and energies are taken to zero width. The k-mesh was 2×2×1, shifted off Γ. Each final structure was run with and without spin, unless it had closed shells and a gap of over 0.4 eV, and the lower state kept. HSE06 and PBEsol repeated the main sites as single points on r²SCAN's structures, at 500 and 500 eV. The structures were scaled by 1.001 for PBEsol, which brings the pure host to that functional's own volume. HSE06 began from r²SCAN's spin, at the one k-point (¼, ¼, ¼) and with a coarser grid for the orbitals, and its energies add r²SCAN's change from those to its own mesh and grid. There is no spin–orbit coupling, and no vibration or temperature. Neighbours are listed out to 2.30 Å, or to 1.22 times the nearest one's distance if that is more. The clean fault's and the perfect crystal's values are from smaller cells, with their own meshes and cutoffs. VASP's warning BRMIX is harmless where it comes from starting a charged cell with neutral atoms' densities.", "known_errors": "No segregation energy has been checked against a measurement. Wider or longer cells moved ten guests' energies by 0.003 eV (3%) on average, and at most by 0.019. A search with about three times the starts, and harder shakes, changed one of 32 cases drawn at random by over 0.01 eV: an interstitial H, by 0.08. None of those guests had a lone pair. Any checks and tests that are quoted were made in another program, our DFT code, on like cells. On 33 cases in semiconductors, the two programs' segregation energies differed on average by 0.005 eV (2%) in r²SCAN and 0.004 (2%) in HSE06, and at most by 0.04 of 1.5 eV.", "segregation_energy_on_the_site_nearest_the_fault's_middle_eV": {"r2SCAN": 0.222, "HSE06": 0.223, "PBEsol": 0.217}, "agreement": "The methods agree on the sign. They span 0.006, or 3% of their mean size.", "lowest_site_near_the_fault": {"height_ang": 4.08, "segregation_energy_eV": {"r2SCAN": 0.084, "HSE06": 0.08, "PBEsol": 0.081}}, "sites": [{"height_ang": -0.95, "segregation_energy_eV": {"r2SCAN": 0.222, "HSE06": 0.223, "PBEsol": 0.217}, "r2SCAN": {"without_the_guest": {"stacking": "cubic", "neighbours_ang": "3 C at 1.883, 1 C at 1.888"}, "neighbours_ang": "3 C at 2.120, 1 C at 2.129", "move_off_the_site_ang": 0.0, "bader_charge_e": 1.2, "gap_on_a_mesh_that_misses_the_band_edges_eV": 2.07}}, {"height_ang": 1.57, "segregation_energy_eV": {"r2SCAN": 0.155, "HSE06": 0.154, "PBEsol": 0.151}, "r2SCAN": {"without_the_guest": {"stacking": "cubic", "neighbours_ang": "3 C at 1.883, 1 C at 1.888"}, "neighbours_ang": "3 C at 2.120, 1 C at 2.129", "move_off_the_site_ang": 0.0, "bader_charge_e": 1.2, "gap_on_a_mesh_that_misses_the_band_edges_eV": 2.16}}, {"height_ang": -3.46, "segregation_energy_eV": {"r2SCAN": 0.286}, "r2SCAN": {"without_the_guest": {"stacking": "cubic", "neighbours_ang": "3 C at 1.883, 1 C at 1.888"}, "neighbours_ang": "3 C at 2.120, 1 C at 2.129", "move_off_the_site_ang": 0.01, "bader_charge_e": 1.2, "gap_on_a_mesh_that_misses_the_band_edges_eV": 1.92}}, {"height_ang": 4.08, "segregation_energy_eV": {"r2SCAN": 0.084, "HSE06": 0.08, "PBEsol": 0.081}, "r2SCAN": {"without_the_guest": {"stacking": "cubic", "neighbours_ang": "4 C at 1.884"}, "neighbours_ang": "3 C at 2.119, 1 C at 2.131", "move_off_the_site_ang": 0.0, "bader_charge_e": 1.2, "gap_on_a_mesh_that_misses_the_band_edges_eV": 2.12}}, {"height_ang": -13.53, "role": "the reference", "stands_at_eV": 0.258, "r2SCAN": {"without_the_guest": {"stacking": "hexagonal", "neighbours_ang": "3 C at 1.885, 1 C at 1.892"}, "neighbours_ang": "3 C at 2.122, 1 C at 2.129", "move_off_the_site_ang": 0.01, "bader_charge_e": 1.2, "gap_on_a_mesh_that_misses_the_band_edges_eV": 1.72}}, {"height_ang": 14.15, "segregation_energy_eV": {"r2SCAN": 0.035}, "r2SCAN": {"without_the_guest": {"stacking": "cubic", "neighbours_ang": "4 C at 1.883"}, "neighbours_ang": "4 C at 2.127", "move_off_the_site_ang": 0.02, "bader_charge_e": 1.2, "gap_on_a_mesh_that_misses_the_band_edges_eV": 1.76}}], "clean_fault_r2SCAN": {"energy_mJ_per_m2": -1.0, "expansion_along_the_normal_ang": -0.014, "volume_for_each_site_ang3": 10.31}, "perfect_crystal_r2SCAN": {"space_group": "P6_3mc (186)", "unstrained_cell_to_which_the_indices_refer": {"a_ang": 3.076, "b_ang": 3.076, "c_ang": 10.071, "alpha": 90.0, "beta": 90.0, "gamma": 120.0}, "bulk_modulus_at_fixed_shape_and_sites_GPa": 228, "unstrained_gap_on_its_own_denser_mesh_eV": 2.61}, "structures_r2SCAN": {"about": "The atoms are those nearest the guest, in Å from it, with z along the fault's normal.", "cell_ang": [[9.228, -5.328, 0.0], [0.0, 10.655, 0.0], [-1.538, 0.888, 30.199]], "at_a_height_of_-0.95_ang": ["In 0.000 0.000 0.000", "C 1.729 -0.998 -0.714", "C -1.729 -0.998 -0.714", "C 0.000 1.996 -0.714", "C 0.000 0.000 2.129", "Si -1.571 -2.681 -0.019", "Si 1.571 -2.681 -0.020", "Si -3.107 -0.020 -0.020", "Si -1.536 2.701 -0.019", "Si 1.536 2.701 -0.020", "Si 3.108 -0.020 -0.020", "Si 1.541 0.890 2.552", "Si 0.000 -1.779 2.552", "Si -1.541 0.890 2.552", "Si 1.570 -0.906 -2.536", "Si -1.570 -0.906 -2.536", "Si 0.000 1.813 -2.536"], "at_the_reference": ["In 0.000 0.000 0.000", "C -0.001 1.996 -0.720", "C -1.729 -0.997 -0.720", "C 1.728 -0.998 -0.721", "C 0.000 0.001 2.129", "Si 1.574 -2.678 -0.022", "Si 1.531 2.703 -0.022", "Si 3.106 -0.024 -0.022", "Si -1.575 -2.678 -0.022", "Si -3.108 -0.024 -0.022", "Si -1.533 2.704 -0.022", "Si 1.541 -0.889 2.555", "Si -0.001 1.780 2.555", "Si -1.542 -0.889 2.555", "Si -1.570 -0.905 -2.541", "Si 1.569 -0.905 -2.542", "Si -0.001 1.813 -2.541"]}, "run_times": ["r²SCAN relaxation of the perfect crystal, in VASP (8 atoms): 614 s on 16 vCPUs (AMD EPYC).", "r²SCAN relaxation of a fault, with single points of it and of the perfect crystal, in VASP, 2 runs (24 to 40 atoms): 540 to 1,242 s each on 32 vCPUs (AMD EPYC).", "a search of a guest's sites and forms on the learned potential PET-MAD (288 atoms): 148 s on 16 vCPUs (AMD EPYC).", "r²SCAN runs of the wide cell without a guest, in VASP, 2 runs (288 atoms): 1,007 to 5,371 s each on 32 vCPUs (AMD EPYC, Intel Xeon).", "r²SCAN relaxation and single point of a guest at one site, in VASP, 6 runs (288 atoms): 4,382 to 7,268 s each on 32 vCPUs (AMD EPYC).", "HSE06 single points on r²SCAN's structures, in VASP, 4 runs (288 atoms): 2,670 to 4,449 s each on 32 vCPUs (AMD EPYC).", "PBEsol search for the perfect crystal's volume, in VASP (8 atoms): 41 s on 16 vCPUs (AMD EPYC).", "PBEsol single points on r²SCAN's structures, in VASP, 4 runs (288 atoms): 404 to 573 s each on 32 vCPUs (AMD EPYC, Intel Xeon)."]}